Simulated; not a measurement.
{"capacitor": "A film of polar (Pca2₁) ZrO₂ (001), 8 cation planes thick, at the polar bulk's lattice, between Pd(111) electrodes", "model": "It's a periodic stack at 0 K, which starts as one domain with abrupt, coherent interfaces, though the search may move their outermost anions. One slab of the electrode joins the film's top to the next image's bottom, which shorts the capacitor. The cell's area is 26.7 Å², each plane has 2 of the film's cations, and the electrodes are strained onto it. Unless a change is named, the film starts stoichiometric, with each face ending in half of a plane of O, one for each outermost cation. Polarisation is counted from the cubic fluorite's, with every O kept between its two planes of cations.", "method": "Plane-wave PAW DFT in VASP 6.6.1 at 520 eV, with 6 irreducible k-points, Gaussian smearing of 0.15 eV and no spin. For each face the learned potential PET-MAD proposed structures, from a basin-hopping search of the registry and the outermost atoms' places, at one orientation of the electrode. Where it found several low ones, they were ranked by three DFT steps each, in a film of 6 cation planes whose middle was held as in the bulk. The whole stack's atoms and its third cell vector were then relaxed in r²SCAN+rVV10, with PET-MAD proposing the steps. Every other method is a single point on that structure. A barrier is the distance from the Fermi level to the film's band edge, extrapolated to its outermost cations along the straight line of the electrostatic potential at its middle's atoms, whose slope is the field. In a polar (001) fluorite that line is fitted with a tail from each face, which falls to 31% a plane, so its field is the one that the middle would have without the faces' distortions. r²SCAN+rVV10's edges are those of a crystal that repeats the film's middle, on a Γ-centred mesh and without spin–orbit coupling. Each other method's edges are those, moved by its difference from r²SCAN+rVV10 in the bulk. r²SCAN+rVV10, PBEsol, LDA and RPBE, whose gaps are too small, are each self-consistent in the whole stack, as is TASK, whose gap is wider. The values with HSE06's edges keep r²SCAN+rVV10's potential and Fermi level in the stack. Here HSE06 is also self-consistent in the whole stack, electrode included, on a coarser mesh of 2 irreducible k-points. Its difference from r²SCAN+rVV10 on that mesh is added to r²SCAN+rVV10's values on the usual one. A hybrid isn't reliable in metals, so neither HSE06 value is a reference for the other. As a second code, Quantum ESPRESSO 7.5 repeats PBEsol on the same structure and k-points, with PseudoDojo's norm-conserving pseudopotentials at 84 Ry.", "known_errors": "These ideal interfaces miss our marks against measured ones, which are rough, oxidised and full of defects. Our 52 barriers with HSE06's edges are a mean of 0.6 eV (28%) off, counting three that we couldn't calculate as wholly wrong, and their changes between electrodes 0.47 eV (94%), with 71% of signs right. In GaN the Fermi level always came out too near the valence band, by up to 1.2 eV. In our own tests, HSE06 in the whole stack differed from its edges alone by a mean of 0.15 eV, and by up to 0.7 (25%). An electrode twice as thick moved two stacks' barriers by up to 0.07 eV (3%), and Quantum ESPRESSO matched VASP's PBEsol barriers to a mean of 0.01 eV (under 1%). Faces of nearly the same energy can have very different barriers, and the search can miss a lower one. Between HfO₂, Hf₀.₅Zr₀.₅O₂ and ZrO₂ on one electrode, beyond the usual shift between those films, 30% of the barriers differed by over 0.25 eV (14% of their mean), and the worst by 2.5 eV, which can reverse the change on switching. So such a difference may come from the face that was found, and not from the film or electrode.", "numerical_checks": "The relaxation took 4 DFT points, and left a largest force of 0.019 eV/Å. With the faces' tails fitted, r²SCAN+rVV10's voltage across the film, as the top's barrier less the bottom's, is 0.68 V, where a plain line gives 0.34. A single point with spin, repeated with a tighter tolerance as it hadn't settled, ended with moments of up to 0.20 µB, on Pd, and an energy 0.009 eV a cell lower. A finer k-mesh moves PBEsol's barriers by up to 0.005 eV (0.1% of its gap), and the voltage across the film from 0.647 to 0.643 V (by 1%). Spin moves r²SCAN+rVV10's barriers by up to 0.004 eV (0.1% of its gap), and the voltage across the film from 0.678 to 0.674 V (by 1%).", "doubts": ["The electrode is strained by up to 5.9%."], "the_film's_bulk": {"lattice": "stress-free", "atoms_in_its_cell": 12, "that_cell's_r²SCAN+rVV10_edges_A": [5.269, 5.059, 5.081], "angles_deg": [90.0, 90.0, 90.0], "gaps_eV": {"r²SCAN+rVV10": 4.39, "PBEsol": 3.83, "LDA": 3.79, "RPBE": 3.93, "TASK": 5.1, "HSE06": 5.53}, "the_polar_phase's_r²SCAN+rVV10_polarisation_across_the_film_uC_per_cm2": 54.3, "its_PBEsol_optical_permittivity": 5.43}, "the_electrodes": {"crystal": "fcc Pd", "face": "Pd(111)", "r²SCAN+rVV10_bulk_a_b_c_A": [3.899, 3.899, 3.899], "principal_strains_to_fit_the_film_percent": [5.9, -4.4], "atomic_planes": 5, "atoms_in_its_first_plane": {"Pd": 4}}, "outcome_polarised_upwards": "It stays polar, with 112% of the bulk's polarisation across its middle.", "barriers_at_the_bottom_and_top_eV": {"HSE06's edges on r²SCAN+rVV10's line-up": {"for_electrons": [2.56, 3.24], "for_holes": [2.98, 2.3]}, "r²SCAN+rVV10": {"for_electrons": [2.15, 2.83], "for_holes": [2.25, 1.57]}, "PBEsol": {"for_electrons": [1.87, 2.52], "for_holes": [1.96, 1.31]}, "LDA": {"for_electrons": [1.84, 2.48], "for_holes": [1.95, 1.31]}, "RPBE": {"for_electrons": [1.92, 2.56], "for_holes": [2.01, 1.37]}, "TASK": {"for_electrons": [2.55, 3.25], "for_holes": [2.56, 1.85]}, "HSE06 in the whole stack": {"for_electrons": [2.65, 3.37], "for_holes": [2.88, 2.16]}, "PBEsol in Quantum ESPRESSO": {"for_electrons": [1.88, 2.53], "for_holes": [1.96, 1.31]}}, "upward_field_in_the_film_MV_per_cm": {"r²SCAN+rVV10": 3.9, "PBEsol": 3.7, "LDA": 3.7, "RPBE": 3.7, "TASK": 4.0, "HSE06 in the whole stack": 4.1, "PBEsol in Quantum ESPRESSO": 3.7}, "barriers_on_the_coarser_mesh_eV": {"r²SCAN+rVV10": {"for_electrons": [2.14, 2.82], "for_holes": [2.25, 1.57]}, "HSE06": {"for_electrons": [2.65, 3.37], "for_holes": [2.89, 2.16]}}, "run_times": ["search for an interface's structure with the learned potential PET-MAD, 2 runs (44 atoms): 170 to 226 s each on 32 vCPUs (AMD EPYC, Intel Xeon).", "first relaxation of a capacitor with the learned potential PET-MAD, 6 runs (56 to 68 atoms): 8 to 12 s each on 8 vCPUs (AMD EPYC, Intel Xeon).", "PBEsol single points of a capacitor, and of a crystal that repeats its film's middle, in Quantum ESPRESSO (68 atoms): 1,157 s on 32 vCPUs (AMD EPYC)."]}